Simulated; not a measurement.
{"formula": "Ti2SiP3", "space_group": "P-4m2", "property": "Bader charges", "method": {"name": "r²SCAN, with Bader's analysis of the density", "program": "our DFT code", "known_error": "In our tests on over 100 crystals, our DFT code's and VASP's mean charges of an element differed by 0.01 e in the median, and by about 0.3 e at most, in perchlorates, where our DFT code's match a calculation with all the electrons."}, "notes": ["Sites are numbered by element in the order of the structure's list, and are given only where an element's atoms differ by 0.05 e or more.", "A Bader charge is not an oxidation state: in a salt it's usually smaller, and in an alloy it also counts how the atoms share the space.", "Our own script averages the atoms' charges, and gives any maximum of the density on a bond between two like atoms of a non-metal or metalloid to those atoms.", "Electrons between the atoms, as in an electride, count as an atom's unless the density has a maximum there."], "structure": {"cell": {"a": 3.358, "c": 7.626}, "sites": [["Ti", "2g", 0, 0.5, 0.2654], ["Si", "1a", 0, 0, 0], ["P", "1b", 0.5, 0.5, 0], ["P", "2g", 0, 0.5, 0.6064]], "relaxed_in": "r²SCAN", "starting_structure": "a guess, made by putting other elements into a structure that a learned potential had relaxed, and scaling its cell"}, "values": {"mean_charges_e": {"Ti": 1.47, "Si": 0.37, "P": -1.1}, "charges_of_unlike_sites_e": {"P1": -1.41, "P2": -0.95}, "mean_basin_volumes_Å3": {"Ti": 9.2, "Si": 12.7, "P": 18.3}}, "ground_state": {"method": "r²SCAN", "program": "our DFT code", "energy_above_hull_meV_per_atom": 112, "magnetic_order": "none"}, "run_times": {"this_property": ["Our DFT code, r²SCAN single point with Bader charges (6 atoms, 1,024 k-points): 14 s on 4 vCPUs (AMD EPYC)."]}}